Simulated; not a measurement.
{"formula": "La5Ru3Ge2", "space_group": "I2_13", "property": "orbital make-up of the electronic states", "method": {"name": "r²SCAN, with Löwdin's projections of the states", "program": "our DFT code", "known_error": "In our tests on 61 crystals, our DFT code and VASP agreed within 0.05 eV on a centre and 1 point on a share nine times in ten, but another choice of orbitals often changes a share by 10 to 60% of itself, and typically moves a centre by 0.1 eV, or by 0.3 for an early metal's d and 0.7 for a metal's p."}, "notes": ["Our DFT code projects the states on free atoms' orbitals, made orthogonal by Löwdin's method, and our own script averages over energy, so counts and shares are approximate.", "A shell's centre is the mean energy of the middle 80% of its filled states, over all its element's atoms, and its marks are the means around their 10% and 90% points. Its count includes its share of the bonds, so a formally empty shell has one too.", "Energies are from the Fermi level, and states are counted down to −12 eV, or −17 for La 5d, Ge 4s and Ge 4p. A shell may have gaps between its marks, so its centre is a mean and needn't be a level. Weight in a distant band can pull a mark far out, and the centre too.", "Densities of states are of both spins, and are converged to about 5%, except beside narrow peaks and in dips. Those at the Fermi level are averaged over about 0.1 eV, so beside a steep edge they take in its tail.", "The rest of the states lies in shells that aren't named, such as most elements' outer s, or in no orbital, as between the atoms. Most metals' empty p shells aren't projected on, so their neighbours' counts and shares take in part of that weight.", "The d shell of La is wide enough to take in part of the neighbours' states, so its weight in the filled states and at the Fermi level can be too high.", "The f shell of La is empty in the free atom, so its count is mixed in from other states, and its weight in the filled states and at the Fermi level depends much on the projection."], "values": {"filled_shells": {"La 5d": {"electrons_per_atom": 2.2, "centre_eV": -2.13, "lower_mark_eV": -4.8, "upper_mark_eV": -0.6}, "La 4f": {"electrons_per_atom": 0.2, "centre_eV": -1.6, "lower_mark_eV": -3.0, "upper_mark_eV": -0.4}, "Ru 4d": {"electrons_per_atom": 7.4, "centre_eV": -2.16, "lower_mark_eV": -3.4, "upper_mark_eV": -1.1}, "Ge 4s": {"electrons_per_atom": 1.4, "centre_eV": -8.77, "lower_mark_eV": -9.1, "upper_mark_eV": -6.4}, "Ge 4p": {"electrons_per_atom": 2.8, "centre_eV": -2.78, "lower_mark_eV": -3.9, "upper_mark_eV": -0.7}}, "states_at_the_fermi_level_per_eV_per_atom": 0.97, "mean_states_per_eV_per_atom_in_ranges_from_the_fermi_level": {"−1.5 to 0 eV": 0.67, "−0.3 to 0 eV": 0.44, "0 to 0.3 eV": 0.94, "0 to 1.5 eV": 0.81}, "shares_at_the_fermi_level_percent": {"La 5d": 47, "Ru 4d": 21, "Ge 4p": 13, "La 4f": 6, "Ge 4s": 1, "the rest": 13}, "states_at_the_fermi_level_per_eV_per_atom_of_its_element": {"La 5d": 0.9, "La 4f": 0.12, "Ru 4d": 0.66, "Ge 4s": 0.027, "Ge 4p": 0.64}}, "structure": {"cell": {"a": 9.89}, "sites": [["La", "8a", 0.1084, 0.1084, 0.1084], ["La", "12b", 0.4484, 0, 0.25], ["Ru", "12b", 0.8651, 0, 0.25], ["Ge", "8a", 0.2963, 0.2963, 0.2963]], "relaxed_in": "r²SCAN", "starting_structure": "a guess, made by putting other elements into another crystal's structure, and relaxing or resizing it with learned potentials"}, "ground_state": {"method": "r²SCAN", "program": "our DFT code", "energy_above_hull_meV_per_atom": 9, "magnetic_order": "none"}, "notes_on_the_results": {"notes": ["Within 1.5 eV of the Fermi level the density of states, per eV and atom and averaged over about 0.1 eV, is highest (1.19) at the lower end of that range. Within 1.5 eV of the Fermi level it is lowest (0.28) at −0.20 eV."]}, "run_times": {"this_property": ["Our DFT code, r²SCAN single point with density of states (20 atoms, 5×5×5 k-mesh, 10×10×10 k-mesh for the density of states): 1.9 min on 16 vCPUs (AMD EPYC)."]}}